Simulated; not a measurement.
{"formula": "Ca3Y3Pd4", "space_group": "Amm2", "property": "Bader charges", "method": {"name": "r²SCAN, with Bader's analysis of the density", "program": "our DFT code", "known_error": "In our tests on over 100 crystals, our DFT code's and VASP's mean charges of an element differed by 0.01 e in the median, and by about 0.3 e at most, in perchlorates, where our DFT code's match a calculation with all the electrons."}, "notes": ["Sites are numbered by element in the order of the structure's list, and are given only where an element's atoms differ by 0.05 e or more.", "A Bader charge is not an oxidation state: in a salt it's usually smaller, and in an alloy it also counts how the atoms share the space.", "Our own script averages the atoms' charges, and gives any maximum of the density on a bond between two like atoms of a non-metal or metalloid to those atoms.", "Electrons between the atoms, as in an electride, count as an atom's unless the density has a maximum there."], "structure": {"cell": {"a": 3.972, "b": 10.973, "c": 11.279}, "sites": [["Ca", "2a", 0, 0, 0], ["Ca", "4e", 0.5, 0.2467, 0.0917], ["Y", "2a", 0, 0, 0.6834], ["Y", "4d", 0, 0.1597, 0.3432], ["Pd", "2b", 0.5, 0, 0.2208], ["Pd", "2b", 0.5, 0, 0.4788], ["Pd", "4e", 0.5, 0.1358, 0.8338]], "relaxed_in": "r²SCAN", "starting_structure": "a guess, made by putting other elements into a known structure and scaling its cell"}, "values": {"mean_charges_e": {"Ca": 1.19, "Y": 1.44, "Pd": -1.97}, "charges_of_unlike_sites_e": {"Ca1": 1.3, "Ca2": 1.13, "Y1": 1.5, "Y2": 1.41, "Pd1": -1.92, "Pd2": -2.0, "Pd3": -1.98}, "mean_basin_volumes_Å3": {"Ca": 16.3, "Y": 19.7, "Pd": 34.4}}, "ground_state": {"method": "r²SCAN", "program": "our DFT code", "energy_above_hull_meV_per_atom": 48, "magnetic_order": "none"}, "run_times": {"this_property": ["Our DFT code, r²SCAN single point with Bader charges (10 atoms, 350 k-points): 49 s on 4 vCPUs (Intel Xeon)."]}}